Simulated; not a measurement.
{"series": "Reactions of Hf(CH3O)4 in the gas: exchange at Hf–CH3O", "what_changes": "the other molecule", "about": "These values are gathered from the members' own records, and the series may have further members that aren't given here. A pair of members is compared in the methods that have both. The methods disagree on it if two put it in opposite orders, each by more than any stated margin, and it's otherwise too close to tell if one is within that margin. Signs are counted likewise. A percentage is null where the mean size is within the margin. Agreement between methods doesn't show that they're right.", "quantities": [{"quantity": "the reaction's enthalpy at 298 K, in kJ/mol", "methods_and_checks": ["Single points in def2-TZVPD in PySCF, on ωB97X-D3(BJ) structures (or in a few cases ωB97X-V's) that the learned potential OrbMol-v2 proposed, with harmonic thermal terms. Each is one reaction of free molecules in the gas, which was listed by rule, and the pair may react faster in another way. Against measurements on small molecules, ωB97M-V missed three of our five marks. Its reaction enthalpies are off by 7 kJ/mol on average (8%) in 27 cases with no transition metal, which passed, and by 20 (24%) in 14 with one, which missed. Its 16 rates of abstraction are off threefold on average, which passed. Its 12 other rates are off twentyfold, and their changes between like cases by 106%, which missed. The worst are its only two of transition metals: Ti(NMe2)4 with NH3 is ten million times too slow, for no known reason, and Fe(CO)4 with H2, which changes spin, 20,000 times too fast. Its 20 activation energies are off by 7 kJ/mol (42%), which missed. In that order CCSD(T), which lacks that Ti case, is off by 6%, 16%, elevenfold, eightfold and 21%. Four more cases have no calculated rate. Nearly all the rates are of silanes and germanes, and none is of Mo, W, Ru, Rh or Ir, nor of an exchange between centres, a silylation, an addition to an oxo or a transfer of O."], "members": [{"member": "Hf(CH3O)4 + Al(CH3)3 → Hf(CH3O)3(CH3) + Al(CH3O)(CH3)2", "note": "Its own record has doubts.", "ωB97M-V": 22.7, "PW6B95-D3(BJ)": 25.2, "PBE0-D3(BJ)": 25.3, "r²SCAN-D4": 23.3}, {"member": "Hf(CH3O)4 + AlCl3 → Hf(CH3O)3Cl + Al(CH3O)Cl2", "note": "Its own record has doubts.", "ωB97M-V": -22.4, "PW6B95-D3(BJ)": -21.8, "PBE0-D3(BJ)": -21.5, "r²SCAN-D4": -23.7}, {"member": "Hf(CH3O)4 + AlH3 → HfH(CH3O)3 + AlH2(CH3O)", "note": "Its own record has doubts.", "ωB97M-V": 19.6, "PW6B95-D3(BJ)": 23.3, "PBE0-D3(BJ)": 23.5, "r²SCAN-D4": 21.9}, {"member": "Hf(CH3O)4 + BH3 → HfH(CH3O)3 + BH2OCH3", "note": "Its own record has doubts.", "ωB97M-V": 1.1, "PW6B95-D3(BJ)": 1.2, "PBE0-D3(BJ)": 0.6, "r²SCAN-D4": 4.5}, {"member": "Hf(CH3O)4 + CH3CH2OH → Hf(CH3CH2O)(CH3O)3 + CH3OH", "note": "Its own record has doubts.", "ωB97M-V": -0.6, "PW6B95-D3(BJ)": -0.2, "PBE0-D3(BJ)": -0.8, "r²SCAN-D4": -0.5}, {"member": "Hf(CH3O)4 + CH3SH → Hf(CH3O)3(CH3S) + CH3OH", "ωB97M-V": 48.1, "PW6B95-D3(BJ)": 45.2, "PBE0-D3(BJ)": 40.6, "r²SCAN-D4": 45.0}, {"member": "Hf(CH3O)4 + GeH4 → HfH(CH3O)3 + GeH3OCH3", "ωB97M-V": 136.9, "PW6B95-D3(BJ)": 141.5, "PBE0-D3(BJ)": 139.9, "r²SCAN-D4": 142.7}, {"member": "Hf(CH3O)4 + HBr → Hf(CH3O)3Br + CH3OH", "ωB97M-V": -37.6, "PW6B95-D3(BJ)": -38.9, "PBE0-D3(BJ)": -42.9, "r²SCAN-D4": -39.0}, {"member": "Hf(CH3O)4 + HCOOH → Hf(CH3O)3(HCOO) + CH3OH", "ωB97M-V": -34.1, "PW6B95-D3(BJ)": -31.2, "PBE0-D3(BJ)": -30.6, "r²SCAN-D4": -34.6}, {"member": "Hf(CH3O)4 + HCl → Hf(CH3O)3Cl + CH3OH", "ωB97M-V": -36.2, "PW6B95-D3(BJ)": -37.2, "PBE0-D3(BJ)": -40.4, "r²SCAN-D4": -38.2}, {"member": "Hf(CH3O)4 + HI → Hf(CH3O)3I + CH3OH", "note": "Its own record has doubts.", "ωB97M-V": -25.1, "PW6B95-D3(BJ)": -27.5, "PBE0-D3(BJ)": -32.7, "r²SCAN-D4": -26.8}, {"member": "Hf(CH3O)4 + N2H4 → Hf(NH2NH)(CH3O)3 + CH3OH", "ωB97M-V": 41.2, "PW6B95-D3(BJ)": 43.0, "PBE0-D3(BJ)": 41.4, "r²SCAN-D4": 41.2}, {"member": "Hf(CH3O)4 + PH3 → Hf(CH3O)3(PH2) + CH3OH", "ωB97M-V": 111.1, "PW6B95-D3(BJ)": 108.9, "PBE0-D3(BJ)": 99.7, "r²SCAN-D4": 108.3}, {"member": "Hf(CH3O)4 + Si2H6 → Hf(CH3O)3(SiH3) + SiH3OCH3", "ωB97M-V": 65.7, "PW6B95-D3(BJ)": 69.6, "PBE0-D3(BJ)": 71.3, "r²SCAN-D4": 72.4}, {"member": "Hf(CH3O)4 + Si2H6 → HfH(CH3O)3 + CH3OSiH2SiH3", "ωB97M-V": 77.0, "PW6B95-D3(BJ)": 82.9, "PBE0-D3(BJ)": 82.7, "r²SCAN-D4": 84.5}, {"member": "Hf(CH3O)4 + SiH2Cl2 → Hf(CH3O)3Cl + SiH2ClOCH3", "note": "Its own record has doubts.", "ωB97M-V": -52.5, "PW6B95-D3(BJ)": -50.8, "PBE0-D3(BJ)": -50.2, "r²SCAN-D4": -53.2}, {"member": "Hf(CH3O)4 + SiH3N(CH3)2 → Hf(N(CH3)2)(CH3O)3 + SiH3OCH3", "note": "Its own record has doubts.", "ωB97M-V": 31.7, "PW6B95-D3(BJ)": 32.4, "PBE0-D3(BJ)": 31.7, "r²SCAN-D4": 29.5}, {"member": "Hf(CH3O)4 + SiH4 → Hf(CH3O)3(SiH3) + CH3OH", "ωB97M-V": 159.8, "PW6B95-D3(BJ)": 155.4, "PBE0-D3(BJ)": 144.3, "r²SCAN-D4": 158.1}, {"member": "Hf(CH3O)4 + Zn(C2H5)2 → Hf(C2H5)(CH3O)3 + Zn(C2H5)(CH3O)", "ωB97M-V": 106.9, "PW6B95-D3(BJ)": 107.7, "PBE0-D3(BJ)": 105.0, "r²SCAN-D4": 103.9}], "agreement": {"margin": 4.0, "all methods": {"on_each_member's_sign": {"agree": 17, "disagree": 0, "too_close_to_tell": 2}, "on_each_pair's_order": {"agree": 162, "disagree": 1, "too_close_to_tell": 8}}, "PW6B95-D3(BJ) against ωB97M-V": {"on_each_member's_sign": {"agree": 17, "disagree": 0, "too_close_to_tell": 2}, "on_each_pair's_order": {"agree": 162, "disagree": 0, "too_close_to_tell": 9}, "mean_difference": 0.811, "mean_absolute_difference_as_percent_of_the_mean_size": 4.3, "mean_absolute_difference_in_changes_between_members_as_percent_of_their_mean_size": 4.4}, "PBE0-D3(BJ) against ωB97M-V": {"on_each_member's_sign": {"agree": 17, "disagree": 0, "too_close_to_tell": 2}, "on_each_pair's_order": {"agree": 162, "disagree": 1, "too_close_to_tell": 8}, "mean_difference": -1.39, "mean_absolute_difference_as_percent_of_the_mean_size": 7.9, "mean_absolute_difference_in_changes_between_members_as_percent_of_their_mean_size": 8.9}, "r²SCAN-D4 against ωB97M-V": {"on_each_member's_sign": {"agree": 17, "disagree": 0, "too_close_to_tell": 2}, "on_each_pair's_order": {"agree": 164, "disagree": 0, "too_close_to_tell": 7}, "mean_difference": 0.316, "mean_absolute_difference_as_percent_of_the_mean_size": 4.5, "mean_absolute_difference_in_changes_between_members_as_percent_of_their_mean_size": 4.9}}}, {"quantity": "the enthalpy of the fastest path's highest saddle over the free reactants at 298 K, in kJ/mol", "methods_and_checks": ["Single points in def2-TZVPD in PySCF, on ωB97X-D3(BJ) structures (or in a few cases ωB97X-V's) that the learned potential OrbMol-v2 proposed, with harmonic thermal terms. Each is one reaction of free molecules in the gas, which was listed by rule, and the pair may react faster in another way. Against measurements on small molecules, ωB97M-V missed three of our five marks. Its reaction enthalpies are off by 7 kJ/mol on average (8%) in 27 cases with no transition metal, which passed, and by 20 (24%) in 14 with one, which missed. Its 16 rates of abstraction are off threefold on average, which passed. Its 12 other rates are off twentyfold, and their changes between like cases by 106%, which missed. The worst are its only two of transition metals: Ti(NMe2)4 with NH3 is ten million times too slow, for no known reason, and Fe(CO)4 with H2, which changes spin, 20,000 times too fast. Its 20 activation energies are off by 7 kJ/mol (42%), which missed. In that order CCSD(T), which lacks that Ti case, is off by 6%, 16%, elevenfold, eightfold and 21%. Four more cases have no calculated rate. Nearly all the rates are of silanes and germanes, and none is of Mo, W, Ru, Rh or Ir, nor of an exchange between centres, a silylation, an addition to an oxo or a transfer of O."], "members": [{"member": "Hf(CH3O)4 + AlH3 → HfH(CH3O)3 + AlH2(CH3O)", "note": "Its own record has doubts.", "ωB97M-V": -81.5, "PW6B95-D3(BJ)": -89.5, "PBE0-D3(BJ)": -90.6, "r²SCAN-D4": -94.5}, {"member": "Hf(CH3O)4 + CH3CH2OH → Hf(CH3CH2O)(CH3O)3 + CH3OH", "note": "Its own record has doubts.", "ωB97M-V": -22.0, "PW6B95-D3(BJ)": -14.1, "PBE0-D3(BJ)": -22.9, "r²SCAN-D4": -30.5}, {"member": "Hf(CH3O)4 + CH3SH → Hf(CH3O)3(CH3S) + CH3OH", "ωB97M-V": 16.0, "PW6B95-D3(BJ)": 17.5, "PBE0-D3(BJ)": 4.5, "r²SCAN-D4": 0.5}, {"member": "Hf(CH3O)4 + HI → Hf(CH3O)3I + CH3OH", "note": "Its own record has doubts.", "ωB97M-V": -12.1, "PW6B95-D3(BJ)": -13.3, "PBE0-D3(BJ)": -19.3, "r²SCAN-D4": -21.0}, {"member": "Hf(CH3O)4 + N2H4 → Hf(NH2NH)(CH3O)3 + CH3OH", "ωB97M-V": 0.8, "PW6B95-D3(BJ)": 9.6, "PBE0-D3(BJ)": -0.5, "r²SCAN-D4": -9.8}, {"member": "Hf(CH3O)4 + PH3 → Hf(CH3O)3(PH2) + CH3OH", "ωB97M-V": 102.9, "PW6B95-D3(BJ)": 103.0, "PBE0-D3(BJ)": 87.4, "r²SCAN-D4": 85.1}, {"member": "Hf(CH3O)4 + Si2H6 → Hf(CH3O)3(SiH3) + SiH3OCH3", "ωB97M-V": 76.5, "PW6B95-D3(BJ)": 70.1, "PBE0-D3(BJ)": 73.2, "r²SCAN-D4": 71.5}, {"member": "Hf(CH3O)4 + Si2H6 → HfH(CH3O)3 + CH3OSiH2SiH3", "ωB97M-V": 32.2, "PW6B95-D3(BJ)": 29.3, "PBE0-D3(BJ)": 29.9, "r²SCAN-D4": 31.4}, {"member": "Hf(CH3O)4 + SiH2Cl2 → Hf(CH3O)3Cl + SiH2ClOCH3", "note": "Its own record has doubts.", "ωB97M-V": -28.2, "PW6B95-D3(BJ)": -26.2, "PBE0-D3(BJ)": -26.3, "r²SCAN-D4": -29.6}, {"member": "Hf(CH3O)4 + SiH3N(CH3)2 → Hf(N(CH3)2)(CH3O)3 + SiH3OCH3", "note": "Its own record has doubts.", "ωB97M-V": 20.7, "PW6B95-D3(BJ)": 20.1, "PBE0-D3(BJ)": 23.2, "r²SCAN-D4": 20.2}, {"member": "Hf(CH3O)4 + SiH4 → Hf(CH3O)3(SiH3) + CH3OH", "ωB97M-V": 149.6, "PW6B95-D3(BJ)": 147.4, "PBE0-D3(BJ)": 130.3, "r²SCAN-D4": 132.6}], "agreement": {"margin": 4.0, "all methods": {"on_each_member's_sign": {"agree": 9, "disagree": 1, "too_close_to_tell": 1}, "on_each_pair's_order": {"agree": 52, "disagree": 0, "too_close_to_tell": 3}}, "PW6B95-D3(BJ) against ωB97M-V": {"on_each_member's_sign": {"agree": 10, "disagree": 0, "too_close_to_tell": 1}, "on_each_pair's_order": {"agree": 53, "disagree": 0, "too_close_to_tell": 2}, "mean_difference": -0.0909, "mean_absolute_difference_as_percent_of_the_mean_size": 7.7, "mean_absolute_difference_in_changes_between_members_as_percent_of_their_mean_size": 7.9}, "PBE0-D3(BJ) against ωB97M-V": {"on_each_member's_sign": {"agree": 10, "disagree": 0, "too_close_to_tell": 1}, "on_each_pair's_order": {"agree": 53, "disagree": 0, "too_close_to_tell": 2}, "mean_difference": -6.0, "mean_absolute_difference_as_percent_of_the_mean_size": 13.8, "mean_absolute_difference_in_changes_between_members_as_percent_of_their_mean_size": 11.1}, "r²SCAN-D4 against ωB97M-V": {"on_each_member's_sign": {"agree": 9, "disagree": 0, "too_close_to_tell": 2}, "on_each_pair's_order": {"agree": 54, "disagree": 0, "too_close_to_tell": 1}, "mean_difference": -9.0, "mean_absolute_difference_as_percent_of_the_mean_size": 18.2, "mean_absolute_difference_in_changes_between_members_as_percent_of_their_mean_size": 10.2}}}]}